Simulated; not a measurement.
{"formula": "HfVRh6", "space_group": "P4/mmm", "property": "plasma frequency and Fermi velocity", "method": {"name": "r²SCAN", "program": "The DFT code and BoltzTraP2 26.3.1", "known_error": "In our tests on 28 metals, its plasma frequencies missed the measured ones by 13% in the median and were mostly too high, most of all in the magnets Fe and FeSn, at 1.7 and 2.6 times the measured."}, "notes": ["BoltzTraP2 interpolated the bands from 2873 irreducible k-points. The sums over the Fermi surface are at 300 K, without spin–orbit coupling. The plasma frequency is Drude's, unscreened. All electrons are taken to have one mean free path λ, which isn't calculated. Correlations that make electrons heavier are left out."], "structure": {"cell": {"a": 5.458, "c": 3.822}, "sites": [["Hf", "1a", 0, 0, 0], ["V", "1c", 0.5, 0.5, 0], ["Rh", "2f", 0, 0.5, 0], ["Rh", "4k", 0.2592, 0.2592, 0.5]], "relaxed_in": "r²SCAN", "starting_structure": "a guess, made by putting other elements into another crystal's structure, and relaxing or resizing it with learned potentials"}, "values": {"plasma_frequency_eV": 5.28, "rms_fermi_velocity_1e5_m_per_s": 5.1, "resistivity_times_mean_free_path_1e-16_ohm_m2": 9.72, "lowest_plasma_frequency_eV": 4.9, "highest_plasma_frequency_eV": 5.46, "resistivity_times_mean_free_path_along_best_axis_1e-16_ohm_m2": 9.25, "resistivity_times_mean_free_path_along_worst_axis_1e-16_ohm_m2": 10.8}, "ground_state": {"method": "r²SCAN", "program": "dft", "energy_above_hull_meV_per_atom": 12, "magnetic_order": "none"}, "notes_on_the_results": {"notes": ["The plasma frequency is 5.46 eV in the ab plane and 4.90 along c, with a root mean square of 5.28. On their own k-mesh, these sums have 0.58 states per eV and atom at the Fermi level.", "The resistivity times λ is 9.25 × 10⁻¹⁶ Ω m² in the ab plane and 10.8 along c, with a harmonic mean of 9.72."]}, "run_times": {"this_property": ["r²SCAN single point with band energies, 2 runs (8 atoms, 350 k-points): 14 s (bands at 80 k-points) and 22 s (bands at 180 k-points) on 4 vCPUs (AMD EPYC).", "r²SCAN single point with band energies, 9 runs (8 atoms, 350 k-points): from 7 s (bands at 320 k-points) to 19 s (bands at 958 k-points) on 16 vCPUs (AMD EPYC), summing to 2.0 min.", "BoltzTraP2, band interpolation and Boltzmann transport, 5 runs (8 atoms): from 4 s (7 bands, 80 irreducible k-points) to 66 s (8 bands, 2,873 irreducible k-points) on 4 vCPUs (AMD EPYC), summing to 95 s.", "Together these used 41 vCPU-minutes."]}}